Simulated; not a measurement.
{"material": "I4/mmm MoSi₂(101) on P-3m1 Ge₂Sb₂Te₅(0001)", "family": "metals on semiconductors and insulators", "design": {"substrate": "Ge2Sb2Te5", "film": "MoSi2", "fit": 1}, "method": "One abrupt interface between two stoichiometric slabs in vacuum, at 0 K, with the film strained to the substrate. Indices are on the axes of each space group's standard setting. Each crystal was relaxed beforehand in r²SCAN+rVV10 in VASP. The learned potential PET-MAD ranked its faces and endings, and with D3 chose the arrangement, and but for magnetic metals and some other magnets set the film's thinning and inner displacements and each slab's far face, which DFT holds as they are. r²SCAN+rVV10 in our DFT code (PAW, 480 eV, dipole correction) relaxed up to 6 Å on each side of the interface, and the same atoms of each slab alone, for up to three pairs of endings. The values are those of the pair with the highest work of separation less the cost of its two cuts, which is the potential's less what the bare slabs gain in DFT. Band edges are those of the unstrained bulk crystals in HSE06, plus any spin–orbit shift from r²SCAN in VASP, lined up by the atoms' potentials in each slab's middle, and followed to the interface along any field there.", "check_against_measurements": {"summary": "The barriers were compared with published measurements on 249 pairs, whatever face was measured and with a pair's two barriers related by its measured gap, and were 0.45 eV off for electrons and 0.53 for holes (root mean square), with the largest misses on wide gaps. Their differences between two substrates under one metal beat predicting none, though for electrons only narrowly without the gaps of over 5 eV, but those between two metals on one substrate didn't: they were 0.44 eV off against 0.38, though 70% of those measured at 0.2 eV or more had the right sign. The works were compared with those of 62 pairs, mostly from liquid drops on ceramics or glass and then raised by 28% (the median by which the solid metals' calculated surface energies exceed their liquids' measured surface tensions), and were 0.76 J/m² too high on average, most of all on nitrides, SiC and diamond, and their differences were worse than predicting none (1.04 against 0.54 J/m²). The dipole is unchecked. Where two metals' barriers were calculated to differ by 0.65 eV or more, the measured difference was typically a third of that, so a ranking of metals is the calculation's, and may not hold in real contacts. The 25 electron barriers that were calculated at 0.6 eV or less, with 1.5 eV or more for holes, were 0.5 eV too low on average. About a fifth of the library was added after this comparison: most of its magnets, ordered alloys and semimetals, every crystal of over 24 atoms, and those with Pr, Nd or a noble gas. Eleven electron barriers with those metals, seven of them Cr's, were then 0.77 eV off, or 0.43 without Cr on BN, which was 2.2 eV too low. Three more were stopped unfinished.", "properties": {"electron barrier": {"bar": "missed, with an error in a change of substrate of 0.63 eV, against a bar of 0.40 and 1.31 for predicting no change", "least_change_taken_as_resolved": "0.65 eV"}, "hole barrier": {"bar": "missed, with an error in a change of substrate of 0.80 eV, against a bar of 0.40 and 1.71 for predicting no change", "least_change_taken_as_resolved": "0.8 eV"}}, "failed": {"a barrier's change between two metals on one substrate": "an error of 0.44 eV, against a bar of 0.40 and 0.38 for predicting no change", "work of separation": "an error in a change of 1.04 J/m², against a bar of 0.45 and 0.54 for predicting no change"}}, "known_limit": "Against measurements of liquid metals on crystals with a gap, this method's works of separation did worse than predicting no change. They are those of ideal, clean faces, and can be many times the measured ones, above all on diamond, SiC and nitrides.", "warnings": ["Spin–orbit coupling may close or invert Ge₂Sb₂Te₅'s gap, which these edges don't allow for, so they may be out by a few tenths of an eV.", "Ge₂Sb₂Te₅ is a small ordered cell, which stands for a crystal whose mixed atoms are usually disordered. Its gap and band edges may differ from a random one's by a few tenths of an eV.", "Nothing tests how far the two crystals would react in time, or whether this interface could be grown. Other faces, endings or oxygen contents can give very different values."], "caution": "Some of these results are doubtful; see the notes after them.", "substrate": {"formula": "Ge2Sb2Te5", "space_group": "P-3m1", "lattice_lengths_A": [4.243, 4.243, 17.33], "face": "(0001)", "cells_in_the_ending": 1, "outer_planes_before_relaxing": "Te, Sb at 1.7 Å", "on_the_relaxed_bare_face": "each element's outermost atom lies at a depth of 0.0 Å for Te, 1.7 Å for Sb and 5.4 Å for Ge", "hse06_gap_eV": 0.33, "r2scan_rvv10_gap_without_spin_orbit_coupling_eV": 0.37, "spin_orbit_coupling_included": true, "bare_ionisation_energy_eV": 4.69, "bare_electron_affinity_eV": 4.35}, "film": {"formula": "MoSi2", "space_group": "I4/mmm", "lattice_lengths_A": [3.198, 3.198, 7.817], "face": "(101)", "cells_in_the_ending": 1, "outer_planes_before_relaxing": "Si, Mo at 1.0 Å, Si at 2.0 Å, Si at 3.0 Å", "on_the_relaxed_bare_face": "each element's outermost atom lies at a depth of 0.0 Å for Si and 0.9 Å for Mo", "note": "The lattice lengths are the unstrained crystal's, and the bare levels the strained film's.", "bare_work_function_eV": 5.12}, "fit": "9 cells of MoSi₂(101) on 8 of Ge₂Sb₂Te₅(0001), with [10-1] along [11-20], in 124.7 Å² and 252 atoms; the film is strained by +2.1% and +0.5% in the plane and −0.5% along its normal", "values": {"electron_barrier_eV": 0.08, "hole_barrier_eV": 0.25, "work_of_separation_J_per_m2": 0.92, "shortest_distance_across_A": 2.5, "interface_dipole_eV": 0.68}, "standard_errors": {}, "definitions": {"electron_barrier_eV": "The substrate's conduction edge less the Fermi level.", "hole_barrier_eV": "The Fermi level less the substrate's valence edge.", "work_of_separation_J_per_m2": "The energy to part the interface into two relaxed slabs, with the film still strained.", "shortest_distance_across_A": "The shortest distance between an atom of the substrate and one of the film.", "interface_dipole_eV": "How far joining raises the film's levels against the substrate's, from where a common vacuum level puts them."}, "search": ["the learned potential PET-MAD, with D3's dispersion, relaxed 32 placings, and has a work of separation of 0.95 J/m² for this one", "Ge₂Sb₂Te₅ ends, before relaxing and in one cell of its face, in Te, Sb at 1.7 Å", "MoSi₂ ends, before relaxing and in one cell of its face, in Si, Mo at 1.0 Å, Si at 2.0 Å, Si at 3.0 Å"], "other_endings": [], "bonding": "shortest distance across 2.50 Å (Si–Te, the film's atom first); contacts within 1.17 times their covalent radii and 0.7 Å of both atoms' shortest: Si–Te 8.8 per nm² at 2.50–2.84 Å, Mo–Te 6.4 per nm² at 2.81–3.03 Å", "structure": {"cell_A": [[-8.487, 0.0, 0.0], [4.243, -14.699, 0.0], [0.0, 0.0, 57.6]], "symbols": "Te Sb Te Ge Te Ge Te Sb Te Te Sb Te Ge Te Ge Te Sb Te Te Sb Te Ge Te Ge Te Sb Te Te Sb Te Ge Te Ge Te Sb Te Te Sb Te Ge Te Ge Te Sb Te Te Sb Te Ge Te Ge Te Sb Te Te Sb Te Ge Te Ge Te Sb Te Te Sb Te Ge Te Ge Te Sb Te Te Sb Te Ge Te Ge Te Sb Te Te Sb Te Ge Te Ge Te Sb Te Te Sb Te Ge Te Ge Te Sb Te Te Sb Te Ge Te Ge Te Sb Te Te Sb Te Ge Te Ge Te Sb Te Te Sb Te Ge Te Ge Te Sb Te Te Sb Te Ge Te Ge Te Sb Te Te Sb Te Ge Te Ge Te Sb Te Si Mo Si Si Mo Si Si Mo Si Si Mo Si Si Mo Si Si Mo Si Si Mo Si Si Mo Si Si Mo Si Si Mo Si Si Mo Si Si Mo Si Si Mo Si Si Mo Si Si Mo Si Si Mo Si Si Mo Si Si Mo Si Si Mo Si Si Mo Si Si Mo Si Si Mo Si Si Mo Si Si Mo Si Si Mo Si Si Mo Si Si Mo Si Si Mo Si Si Mo Si Si Mo Si Si Mo Si Si Mo Si Si Mo Si Si Mo Si Si Mo Si Si Mo Si", "substrate_atoms": 144, "positions_from_the_learned_potential_A": [[0.0, -9.8, 6.65], [-2.12, -11.02, 8.35], [-2.12, -8.57, 10.37], [-0.0, -9.8, 12.03], [-2.12, -11.02, 13.75], [-2.12, -8.57, 15.47], [-0.0, -9.8, 17.12], [-2.12, -11.02, 19.15], [-2.12, -8.57, 20.86], [-0.0, -9.8, 23.97], [-2.12, -11.02, 25.67], [-2.12, -8.57, 27.7], [-0.0, -9.8, 29.36], [-2.12, -11.02, 31.08], [-2.12, -8.57, 32.8], [-0.01, -9.79, 34.35], [-1.96, -10.88, 36.28], [-2.77, -8.82, 39.17], [-2.12, -6.12, 6.65], [-4.24, -7.35, 8.35], [-4.24, -4.9, 10.37], [-2.12, -6.12, 12.03], [-4.24, -7.35, 13.75], [-4.24, -4.9, 15.47], [-2.12, -6.12, 17.12], [-4.24, -7.35, 19.15], [-4.24, -4.9, 20.86], [-2.12, -6.12, 23.97], [-4.24, -7.35, 25.67], [-4.24, -4.9, 27.7], [-2.12, -6.12, 29.36], [-4.24, -7.35, 31.08], [-4.24, -4.9, 32.8], [-2.16, -5.94, 34.45], [-3.82, -7.33, 36.42], [-4.09, -4.85, 38.32], [-4.24, -2.45, 6.65], [-6.36, -3.67, 8.35], [-6.36, -1.22, 10.37], [-4.24, -2.45, 12.03], [-6.36, -3.67, 13.75], [-6.36, -1.22, 15.47], [-4.24, -2.45, 17.12], [-6.36, -3.67, 19.15], [-6.36, -1.22, 20.86], [-4.24, -2.45, 23.97], [-6.36, -3.67, 25.67], [-6.36, -1.22, 27.7], [-4.24, -2.45, 29.36], [-6.36, -3.67, 31.08], [-6.36, -1.22, 32.8], [-4.24, -2.46, 34.71], [-6.45, -3.91, 36.79], [-6.62, -1.63, 38.72], [-4.24, -9.8, 6.65], [2.13, -11.02, 8.35], [2.12, -8.57, 10.37], [-4.24, -9.8, 12.03], [2.12, -11.02, 13.75], [2.12, -8.57, 15.47], [-4.24, -9.8, 17.12], [2.12, -11.02, 19.15], [2.12, -8.57, 20.86], [-4.24, -9.8, 23.97], [2.12, -11.02, 25.67], [2.12, -8.57, 27.7], [-4.24, -9.8, 29.36], [2.12, -11.02, 31.08], [2.12, -8.57, 32.8], [-4.2, -9.83, 34.57], [2.07, -10.88, 36.72], [1.92, -8.62, 38.7], [-6.36, -6.12, 6.65], [0.01, -7.35, 8.35], [0.0, -4.9, 10.37], [-6.36, -6.12, 12.03], [-0.0, -7.35, 13.75], [-0.0, -4.9, 15.47], [-6.36, -6.12, 17.12], [-0.0, -7.35, 19.15], [-0.0, -4.9, 20.86], [-6.36, -6.12, 23.97], [-0.0, -7.35, 25.67], [-0.0, -4.9, 27.7], [-6.36, -6.12, 29.36], [-0.0, -7.35, 31.08], [-0.0, -4.9, 32.8], [-6.36, -6.16, 34.44], [-1.01, -8.21, 36.87], [0.12, -5.43, 38.65], [0.0, -2.45, 6.65], [-2.12, -3.67, 8.35], [-2.12, -1.22, 10.37], [-0.0, -2.45, 12.03], [-2.12, -3.67, 13.75], [-2.12, -1.22, 15.47], [-0.0, -2.45, 17.12], [-2.12, -3.67, 19.15], [-2.12, -1.22, 20.86], [-0.0, -2.45, 23.97], [-2.12, -3.67, 25.67], [-2.12, -1.22, 27.7], [-0.0, -2.45, 29.36], [-2.12, -3.67, 31.08], [-2.12, -1.22, 32.8], [0.03, -2.48, 34.46], [-2.03, -3.55, 36.32], [-2.29, -1.08, 38.6], [2.12, -13.47, 6.65], [0.01, -14.7, 8.35], [0.0, -12.25, 10.37], [2.12, -13.47, 12.03], [-4.24, -0.0, 13.75], [-0.0, -12.25, 15.47], [2.12, -13.47, 17.12], [-4.24, -0.0, 19.15], [-0.0, -12.25, 20.86], [2.12, -13.47, 23.97], [-4.24, -0.0, 25.67], [-0.0, -12.25, 27.7], [2.12, -13.47, 29.36], [-4.24, -0.0, 31.08], [-0.0, -12.25, 32.8], [2.0, -13.5, 34.74], [-0.07, -14.66, 36.48], [0.0, -12.16, 38.61], [-2.12, -13.47, 6.65], [-4.24, -14.7, 8.35], [-4.24, -12.25, 10.37], [-2.12, -13.47, 12.03], [0.0, 0.0, 13.75], [-4.24, -12.25, 15.47], [-2.12, -13.47, 17.12], [0.0, 0.0, 19.15], [-4.24, -12.25, 20.86], [-2.12, -13.47, 23.97], [0.0, 0.0, 25.67], [-4.24, -12.25, 27.7], [-2.12, -13.47, 29.36], [0.0, 0.0, 31.08], [-4.24, -12.25, 32.8], [-2.21, -13.63, 34.53], [-0.1, -0.04, 36.52], [-4.25, -12.25, 38.06], [-6.35, -5.61, 50.95], [-3.89, -5.61, 50.11], [-5.65, -3.98, 49.21], [-3.24, -3.97, 48.25], [-5.04, -5.61, 47.23], [-6.84, -3.98, 46.26], [-4.45, -3.97, 45.3], [-6.25, -5.6, 44.33], [-3.81, -5.59, 43.32], [-5.67, -3.98, 42.33], [-3.21, -7.3, 41.48], [-4.98, -5.7, 40.62], [-2.11, -3.98, 50.95], [0.36, -3.98, 50.11], [-1.4, -2.34, 49.21], [-7.48, -2.34, 48.25], [-0.79, -3.98, 47.23], [-2.6, -2.34, 46.26], [-0.2, -2.34, 45.3], [-2.01, -3.98, 44.3], [0.44, -3.99, 43.3], [-1.42, -2.33, 42.38], [1.04, -5.61, 41.42], [-0.74, -3.9, 40.55], [-6.35, -2.34, 50.95], [-3.89, -2.34, 50.11], [-5.65, -0.71, 49.21], [-3.24, -0.71, 48.25], [-5.04, -2.34, 47.23], [-6.84, -0.71, 46.26], [-4.44, -0.72, 45.3], [-6.26, -2.35, 44.31], [-3.81, -2.36, 43.31], [-5.65, -0.72, 42.41], [-3.22, -3.99, 41.39], [-4.94, -2.32, 40.62], [-2.11, -0.71, 50.95], [-8.13, -0.71, 50.11], [2.84, -13.77, 49.21], [-3.24, -13.77, 48.25], [-0.79, -0.71, 47.23], [1.65, -13.78, 46.26], [-4.44, -13.78, 45.3], [-2.01, -0.71, 44.32], [-8.05, -0.7, 43.33], [2.82, -13.77, 42.38], [-7.46, -2.32, 41.42], [-0.7, -0.67, 40.64], [-2.11, -13.78, 50.95], [0.36, -13.78, 50.11], [-1.4, -12.14, 49.21], [1.01, -12.14, 48.25], [-0.79, -13.78, 47.23], [-2.6, -12.14, 46.26], [-0.2, -12.15, 45.31], [-2.01, -13.78, 44.33], [0.43, -13.77, 43.31], [-1.42, -12.15, 42.36], [-3.21, -0.72, 41.42], [-0.75, -13.83, 40.62], [2.14, -12.14, 50.95], [-3.89, -12.14, 50.11], [2.84, -10.51, 49.21], [-3.24, -10.51, 48.25], [3.45, -12.14, 47.23], [1.65, -10.51, 46.26], [-4.45, -10.51, 45.31], [2.24, -12.15, 44.33], [-3.81, -12.16, 43.33], [2.81, -10.54, 42.4], [-3.19, -13.77, 41.46], [-4.95, -12.15, 40.6], [-2.11, -10.51, 50.95], [0.36, -10.51, 50.11], [-1.4, -8.88, 49.21], [1.01, -8.87, 48.25], [-0.79, -10.51, 47.23], [-2.6, -8.88, 46.26], [-0.2, -8.88, 45.31], [-2.01, -10.52, 44.33], [0.44, -10.54, 43.33], [-1.39, -8.88, 42.47], [1.05, -12.16, 41.42], [-0.73, -10.49, 40.63], [2.14, -8.88, 50.95], [-3.89, -8.88, 50.11], [-5.65, -7.24, 49.21], [-3.24, -7.24, 48.25], [-5.04, -8.88, 47.23], [1.65, -7.24, 46.26], [-4.45, -7.24, 45.31], [2.23, -8.88, 44.32], [-3.81, -8.88, 43.37], [-5.68, -7.24, 42.43], [-3.2, -10.46, 41.46], [-5.01, -8.89, 40.69], [-2.11, -7.24, 50.95], [0.36, -7.24, 50.11], [-1.4, -5.61, 49.21], [1.01, -5.61, 48.25], [-0.79, -7.24, 47.23], [-2.6, -5.61, 46.26], [-0.2, -5.6, 45.3], [-2.01, -7.24, 44.33], [0.43, -7.21, 43.34], [-1.42, -5.58, 42.35], [1.0, -8.88, 41.44], [-0.74, -7.27, 40.68]], "relaxed_positions_A": [[0.0, -9.8, 6.65], [-2.12, -11.02, 8.35], [-2.12, -8.57, 10.37], [0.0, -9.8, 12.03], [-2.12, -11.02, 13.75], [-2.12, -8.57, 15.47], [0.0, -9.8, 17.12], [-2.12, -11.02, 19.15], [-2.12, -8.57, 20.86], [0.0, -9.8, 23.97], [-2.12, -11.02, 25.67], [-2.12, -8.57, 27.7], [0.0, -9.8, 29.36], [-2.12, -11.02, 31.08], [-2.12, -8.57, 32.8], [0.03, -9.88, 34.31], [-2.02, -10.45, 36.23], [-2.59, -8.83, 39.34], [-2.12, -6.12, 6.65], [-4.24, -7.35, 8.35], [-4.24, -4.9, 10.37], [-2.12, -6.12, 12.03], [-4.24, -7.35, 13.75], [-4.24, -4.9, 15.47], [-2.12, -6.12, 17.12], [-4.24, -7.35, 19.15], [-4.24, -4.9, 20.86], [-2.12, -6.12, 23.97], [-4.24, -7.35, 25.67], [-4.24, -4.9, 27.7], [-2.12, -6.12, 29.36], [-4.24, -7.35, 31.08], [-4.24, -4.9, 32.8], [-2.16, -6.06, 34.51], [-3.74, -6.88, 36.9], [-4.05, -4.51, 38.7], [-4.24, -2.45, 6.65], [-6.36, -3.67, 8.35], [-6.36, -1.22, 10.37], [-4.24, -2.45, 12.03], [-6.36, -3.67, 13.75], [-6.36, -1.22, 15.47], [-4.24, -2.45, 17.12], [-6.36, -3.67, 19.15], [-6.36, -1.22, 20.86], [-4.24, -2.45, 23.97], [-6.36, -3.67, 25.67], [-6.36, -1.22, 27.7], [-4.24, -2.45, 29.36], [-6.36, -3.67, 31.08], [-6.36, -1.22, 32.8], [-4.26, -2.43, 34.52], [-7.05, -3.71, 37.07], [-6.6, -1.58, 38.98], [-4.24, -9.8, 6.65], [2.13, -11.02, 8.35], [2.12, -8.57, 10.37], [-4.24, -9.8, 12.03], [2.12, -11.02, 13.75], [2.12, -8.57, 15.47], [-4.24, -9.8, 17.12], [2.12, -11.02, 19.15], [2.12, -8.57, 20.86], [-4.24, -9.8, 23.97], [2.12, -11.02, 25.67], [2.12, -8.57, 27.7], [-4.24, -9.8, 29.36], [2.12, -11.02, 31.08], [2.12, -8.57, 32.8], [-4.24, -9.83, 34.51], [2.06, -10.87, 37.06], [1.94, -8.61, 38.92], [-6.36, -6.12, 6.65], [0.01, -7.35, 8.35], [0.0, -4.9, 10.37], [-6.36, -6.12, 12.03], [0.0, -7.35, 13.75], [0.0, -4.9, 15.47], [-6.36, -6.12, 17.12], [0.0, -7.35, 19.15], [0.0, -4.9, 20.86], [-6.36, -6.12, 23.97], [0.0, -7.35, 25.67], [0.0, -4.9, 27.7], [-6.36, -6.12, 29.36], [0.0, -7.35, 31.08], [0.0, -4.9, 32.8], [-6.38, -6.14, 34.34], [-1.04, -7.73, 36.75], [0.08, -5.5, 38.97], [0.0, -2.45, 6.65], [-2.12, -3.67, 8.35], [-2.12, -1.22, 10.37], [0.0, -2.45, 12.03], [-2.12, -3.67, 13.75], [-2.12, -1.22, 15.47], [0.0, -2.45, 17.12], [-2.12, -3.67, 19.15], [-2.12, -1.22, 20.86], [0.0, -2.45, 23.97], [-2.12, -3.67, 25.67], [-2.12, -1.22, 27.7], [0.0, -2.45, 29.36], [-2.12, -3.67, 31.08], [-2.12, -1.22, 32.8], [0.01, -2.43, 34.24], [-1.38, -2.86, 36.85], [-2.38, -0.81, 38.98], [2.12, -13.47, 6.65], [0.01, -14.7, 8.35], [0.0, -12.25, 10.37], [2.12, -13.47, 12.03], [-4.24, 0.0, 13.75], [0.0, -12.25, 15.47], [2.12, -13.47, 17.12], [-4.24, 0.0, 19.15], [0.0, -12.25, 20.86], [2.12, -13.47, 23.97], [-4.24, 0.0, 25.67], [0.0, -12.25, 27.7], [2.12, -13.47, 29.36], [-4.24, 0.0, 31.08], [0.0, -12.25, 32.8], [2.13, -13.52, 34.64], [-0.1, -14.76, 36.04], [0.02, -12.17, 38.83], [-2.12, -13.47, 6.65], [-4.24, -14.7, 8.35], [-4.24, -12.25, 10.37], [-2.12, -13.47, 12.03], [0.0, 0.0, 13.75], [-4.24, -12.25, 15.47], [-2.12, -13.47, 17.12], [0.0, 0.0, 19.15], [-4.24, -12.25, 20.86], [-2.12, -13.47, 23.97], [0.0, 0.0, 25.67], [-4.24, -12.25, 27.7], [-2.12, -13.47, 29.36], [0.0, 0.0, 31.08], [-4.24, -12.25, 32.8], [-2.08, -13.46, 34.41], [-0.13, -0.28, 36.43], [-4.28, -12.27, 38.15], [-6.39, -5.65, 51.17], [-3.92, -5.65, 50.33], [-5.69, -4.02, 49.43], [-3.28, -4.02, 48.47], [-5.08, -5.65, 47.45], [-6.88, -4.02, 46.48], [-4.47, -4.02, 45.51], [-6.27, -5.65, 44.53], [-3.84, -5.63, 43.52], [-5.68, -4.02, 42.52], [-3.2, -7.33, 41.66], [-4.97, -5.74, 40.76], [-2.14, -4.02, 51.17], [0.32, -4.02, 50.33], [-1.44, -2.39, 49.43], [-7.52, -2.38, 48.47], [-0.83, -4.02, 47.45], [-2.64, -2.39, 46.48], [-0.24, -2.39, 45.51], [-2.03, -4.02, 44.52], [0.41, -4.03, 43.51], [-1.44, -2.34, 42.59], [1.03, -5.65, 41.63], [-0.73, -3.92, 40.8], [-6.39, -2.39, 51.17], [-3.92, -2.39, 50.33], [-5.69, -0.75, 49.43], [-3.28, -0.75, 48.47], [-5.08, -2.39, 47.45], [-6.88, -0.75, 46.48], [-4.48, -0.75, 45.51], [-6.28, -2.4, 44.53], [-3.84, -2.4, 43.52], [-5.65, -0.75, 42.63], [-3.22, -4.06, 41.58], [-4.93, -2.33, 40.82], [-2.14, -0.75, 51.17], [-8.17, -0.75, 50.33], [2.8, -13.82, 49.43], [-3.28, -13.82, 48.47], [-0.83, -0.75, 47.45], [1.61, -13.82, 46.48], [-4.48, -13.82, 45.51], [-2.04, -0.76, 44.54], [-8.08, -0.75, 43.54], [2.82, -13.81, 42.57], [-7.46, -2.35, 41.63], [-0.66, -0.68, 40.8], [-2.14, -13.82, 51.17], [0.32, -13.82, 50.33], [-1.44, -12.19, 49.43], [0.97, -12.18, 48.47], [-0.83, -13.82, 47.45], [-2.64, -12.19, 46.48], [-0.23, -12.19, 45.52], [-2.03, -13.81, 44.55], [0.42, -13.8, 43.53], [-1.41, -12.19, 42.54], [-3.22, -0.75, 41.66], [-0.79, -13.9, 40.79], [2.1, -12.19, 51.17], [-3.92, -12.19, 50.33], [2.8, -10.55, 49.43], [-3.28, -10.55, 48.47], [3.41, -12.19, 47.45], [1.61, -10.55, 46.48], [-4.48, -10.56, 45.51], [2.21, -12.18, 44.54], [-3.83, -12.19, 43.53], [2.82, -10.59, 42.56], [-3.18, -13.82, 41.69], [-4.88, -12.22, 40.69], [-2.14, -10.55, 51.17], [0.32, -10.55, 50.33], [-1.44, -8.92, 49.43], [0.97, -8.92, 48.47], [-0.83, -10.55, 47.45], [-2.64, -8.92, 46.48], [-0.23, -8.92, 45.52], [-2.03, -10.56, 44.53], [0.43, -10.59, 43.52], [-1.39, -8.94, 42.68], [1.04, -12.19, 41.61], [-0.71, -10.51, 40.79], [2.1, -8.92, 51.17], [-3.92, -8.92, 50.33], [-5.69, -7.29, 49.43], [-3.28, -7.28, 48.47], [-5.08, -8.92, 47.45], [1.61, -7.29, 46.48], [-4.48, -7.28, 45.51], [2.21, -8.93, 44.53], [-3.83, -8.93, 43.53], [-5.68, -7.29, 42.61], [-3.19, -10.5, 41.63], [-4.97, -8.93, 40.88], [-2.14, -7.29, 51.17], [0.32, -7.29, 50.33], [-1.44, -5.65, 49.43], [0.97, -5.65, 48.47], [-0.83, -7.29, 47.45], [-2.64, -5.65, 46.48], [-0.23, -5.65, 45.51], [-2.04, -7.28, 44.54], [0.41, -7.27, 43.54], [-1.43, -5.63, 42.55], [1.03, -8.93, 41.65], [-0.74, -7.37, 40.89]], "largest_force_eV_per_A": 0.034}, "notes_on_the_results": {"warnings": ["The joined cell has rearranged, moving an atom of Te in Ge₂Sb₂Te₅ by 1.3 Å, and another search could end elsewhere."]}, "run_times": ["structure search with the learned potential PET-MAD and D3 (252 atoms): 348 s on 16 vCPUs (Intel Xeon).", "r²SCAN+rVV10 potentials and edges of a bulk crystal in our DFT code (9 atoms): 9 s on 16 vCPUs (AMD EPYC).", "HSE06 band edges of a bulk crystal in our DFT code (9 atoms): 17 s on 16 vCPUs (AMD EPYC).", "r²SCAN+rVV10 relaxation of a slab in our DFT code, 3 runs (108 to 252 atoms): 88 to 2,825 s each on 16 vCPUs (AMD EPYC).", "r²SCAN+rVV10 single point of a slab in our DFT code (252 atoms): 459 s on 60 vCPUs (Intel Xeon).", "r²SCAN+rVV10 single point of a slab in our DFT code, 2 runs (108 to 144 atoms): 104 to 502 s each on 16 vCPUs (Intel Xeon)."]}